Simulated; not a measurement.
{"material": "Pm-3m YZn(110) on C2/m Y₂Si₂O₇(110)", "family": "metals on semiconductors and insulators", "design": {"substrate": "Y2Si2O7", "film": "YZn", "fit": 1}, "method": "One abrupt interface between two stoichiometric slabs in vacuum, at 0 K, with the film strained to the substrate. Indices are on the axes of each space group's standard setting. Each crystal was relaxed beforehand in r²SCAN+rVV10 in VASP. The learned potential PET-MAD ranked its faces and endings, and with D3 chose the arrangement, and but for magnetic metals and some other magnets set the film's thinning and inner displacements and each slab's far face, which DFT holds as they are. r²SCAN+rVV10 in our DFT code (PAW, 480 eV, dipole correction) relaxed up to 6 Å on each side of the interface, and the same atoms of each slab alone, for up to three pairs of endings. The values are those of the pair with the highest work of separation less the cost of its two cuts, which is the potential's less what the bare slabs gain in DFT. Band edges are those of the unstrained bulk crystals in HSE06, plus any spin–orbit shift from r²SCAN in VASP, lined up by the atoms' potentials in each slab's middle, and followed to the interface along any field there.", "check_against_measurements": {"summary": "The barriers were compared with published measurements on 249 pairs, whatever face was measured and with a pair's two barriers related by its measured gap, and were 0.45 eV off for electrons and 0.53 for holes (root mean square), with the largest misses on wide gaps. Their differences between two substrates under one metal beat predicting none, though for electrons only narrowly without the gaps of over 5 eV, but those between two metals on one substrate didn't: they were 0.44 eV off against 0.38, though 70% of those measured at 0.2 eV or more had the right sign. The works were compared with those of 62 pairs, mostly from liquid drops on ceramics or glass and then raised by 28% (the median by which the solid metals' calculated surface energies exceed their liquids' measured surface tensions), and were 0.76 J/m² too high on average, most of all on nitrides, SiC and diamond, and their differences were worse than predicting none (1.04 against 0.54 J/m²). The dipole is unchecked. Where two metals' barriers were calculated to differ by 0.65 eV or more, the measured difference was typically a third of that, so a ranking of metals is the calculation's, and may not hold in real contacts. The 25 electron barriers that were calculated at 0.6 eV or less, with 1.5 eV or more for holes, were 0.5 eV too low on average. About a fifth of the library was added after this comparison: most of its magnets, ordered alloys and semimetals, every crystal of over 24 atoms, and those with Pr, Nd or a noble gas. Eleven electron barriers with those metals, seven of them Cr's, were then 0.77 eV off, or 0.43 without Cr on BN, which was 2.2 eV too low. Three more were stopped unfinished.", "properties": {"electron barrier": {"bar": "missed, with an error in a change of substrate of 0.63 eV, against a bar of 0.40 and 1.31 for predicting no change", "least_change_taken_as_resolved": "0.65 eV"}, "hole barrier": {"bar": "missed, with an error in a change of substrate of 0.80 eV, against a bar of 0.40 and 1.71 for predicting no change", "least_change_taken_as_resolved": "0.8 eV"}}, "failed": {"a barrier's change between two metals on one substrate": "an error of 0.44 eV, against a bar of 0.40 and 0.38 for predicting no change", "work of separation": "an error in a change of 1.04 J/m², against a bar of 0.45 and 0.54 for predicting no change"}}, "known_limit": "Against measurements of liquid metals on crystals with a gap, this method's works of separation did worse than predicting no change. They are those of ideal, clean faces, and can be many times the measured ones, above all on diamond, SiC and nitrides.", "warnings": ["Nothing tests how far the two crystals would react in time, or whether this interface could be grown. Other faces, endings or oxygen contents can give very different values."], "substrate": {"formula": "Y2Si2O7", "space_group": "C2/m", "lattice_lengths_A": [6.876, 8.965, 4.718], "face": "(110)", "cells_in_the_ending": 1, "outer_planes_before_relaxing": "O₂, Y at 0.4 Å, Si at 0.9 Å, O at 1.6 Å", "on_the_relaxed_bare_face": "each element's outermost atom lies at a depth of 0.0 Å for O, 0.6 Å for Y and 0.9 Å for Si", "hse06_gap_eV": 6.62, "r2scan_rvv10_gap_without_spin_orbit_coupling_eV": 5.37, "spin_orbit_coupling_included": true, "bare_ionisation_energy_eV": 7.84, "bare_electron_affinity_eV": 1.22}, "film": {"formula": "YZn", "space_group": "Pm-3m", "lattice_lengths_A": [3.553, 3.553, 3.553], "face": "(110)", "cells_in_the_ending": 1, "outer_planes_before_relaxing": "YZn, YZn at 2.5 Å", "on_the_relaxed_bare_face": "each element's outermost atom lies at a depth of 0.0 Å for Y and 0.0 Å for Zn", "note": "The lattice lengths are the unstrained crystal's, and the bare levels the strained film's.", "bare_work_function_eV": 3.8}, "fit": "6 cells of YZn(110) on 4 of Y₂Si₂O₇(110), with [001] along [1-12], in 105.8 Å² and 236 atoms; the film is strained by +2.6% and −3.8% in the plane and +0.7% along its normal", "values": {"electron_barrier_eV": 1.45, "hole_barrier_eV": 5.17, "work_of_separation_J_per_m2": 1.31, "shortest_distance_across_A": 2.24, "interface_dipole_eV": 1.13}, "standard_errors": {}, "definitions": {"electron_barrier_eV": "The substrate's conduction edge less the Fermi level.", "hole_barrier_eV": "The Fermi level less the substrate's valence edge.", "work_of_separation_J_per_m2": "The energy to part the interface into two relaxed slabs, with the film still strained.", "shortest_distance_across_A": "The shortest distance between an atom of the substrate and one of the film.", "interface_dipole_eV": "How far joining raises the film's levels against the substrate's, from where a common vacuum level puts them."}, "search": ["the learned potential PET-MAD, with D3's dispersion, relaxed 32 placings, and has a work of separation of 1.41 J/m² for this one", "Y₂Si₂O₇ ends, before relaxing and in one cell of its face, in O₂, Y at 0.4 Å, Si at 0.9 Å, O at 1.6 Å", "YZn ends, before relaxing and in one cell of its face, in YZn, YZn at 2.5 Å"], "other_endings": [], "bonding": "shortest distance across 2.24 Å (Y–O, the film's atom first); contacts within 1.17 times their covalent radii and 0.7 Å of both atoms' shortest: Y–O 6.6 per nm² at 2.24–2.51 Å, Zn–Y 4.7 per nm² at 3.01–3.42 Å", "structure": {"cell_A": [[4.019, 5.606, 0.0], [-10.834, 11.211, 0.0], [0.0, 0.0, 46.08]], "symbols": "O O Y Si O O O Si Y O O O O Y Si O O O Si Y O O O O Y Si O O O Si Y O O O O Y Si O O O Si Y O O O O Y Si O O O Si Y O O O O Y Si O O O Si Y O O O O Y Si O O O Si Y O O O O Y Si O O O Si Y O O O O Y Si O O O Si Y O O O O Y Si O O O Si Y O O O O Y Si O O O Si Y O O O O Y Si O O O Si Y O O O O Y Si O O O Si Y O O O O Y Si O O O Si Y O O O O Y Si O O O Si Y O O O O Y Si O O O Si Y O O Y Zn Y Zn Y Zn Y Zn Y Zn Y Zn Y Zn Y Zn Y Zn Y Zn Y Zn Y Zn Y Zn Y Zn Y Zn Y Zn Y Zn Y Zn Y Zn Y Zn Y Zn Y Zn Y Zn Y Zn Y Zn Y Zn Y Zn Y Zn Y Zn Y Zn", "substrate_atoms": 176, "positions_from_the_learned_potential_A": [[-2.58, 6.01, 6.92], [-5.81, 8.33, 6.66], [-4.28, 9.73, 7.27], [-1.92, 7.31, 7.6], [-3.05, 8.29, 8.33], [-0.96, 6.79, 8.86], [-4.98, 10.13, 9.27], [-5.15, 5.72, 9.98], [-3.53, 8.7, 10.47], [-2.38, 10.64, 10.77], [-4.24, 6.63, 10.98], [-2.08, 7.97, 12.12], [-4.67, 9.62, 12.15], [-2.8, 5.89, 12.55], [-1.15, 8.97, 13.02], [-2.08, 10.11, 13.73], [-5.16, 8.09, 14.2], [-3.52, 6.06, 14.66], [-4.44, 7.2, 15.37], [-2.8, 10.28, 15.84], [-0.92, 6.55, 16.24], [-3.52, 8.2, 16.27], [-1.38, 9.53, 17.5], [-3.97, 11.19, 17.53], [-2.1, 7.45, 17.93], [-5.17, 10.53, 18.41], [-5.4, 6.07, 19.11], [-4.46, 9.65, 19.58], [-2.82, 7.62, 20.05], [-3.74, 8.77, 20.76], [-1.4, 6.24, 21.23], [-4.94, 8.11, 21.63], [-2.82, 9.77, 21.66], [-5.41, 11.15, 22.85], [-2.49, 7.02, 23.06], [-1.42, 9.05, 23.33], [-3.81, 6.4, 23.75], [-4.59, 7.62, 24.48], [-3.7, 10.94, 24.71], [-2.07, 9.16, 25.59], [-2.91, 10.5, 26.08], [-5.08, 8.01, 26.6], [-4.07, 10.04, 27.14], [-2.01, 6.0, 26.82], [-3.28, 11.61, 6.92], [-6.51, 13.94, 6.66], [-9.0, 9.73, 7.27], [-6.63, 7.31, 7.6], [-7.77, 8.29, 8.33], [-5.68, 6.79, 8.86], [-9.69, 10.13, 9.27], [-5.85, 11.32, 9.98], [-8.24, 8.7, 10.47], [-7.09, 10.64, 10.77], [-4.94, 12.23, 10.98], [-6.79, 7.97, 12.12], [-5.37, 15.23, 12.15], [-3.5, 11.5, 12.55], [-5.87, 8.97, 13.02], [-6.79, 10.11, 13.73], [-5.86, 13.69, 14.2], [-4.22, 11.67, 14.66], [-5.14, 12.81, 15.37], [-7.51, 10.28, 15.84], [-5.64, 6.55, 16.24], [-4.22, 13.81, 16.27], [-6.1, 9.53, 17.5], [-8.69, 11.19, 17.53], [-6.82, 7.45, 17.93], [-9.89, 10.53, 18.41], [-6.1, 11.67, 19.11], [-9.17, 9.65, 19.58], [-3.52, 13.23, 20.05], [-8.46, 8.77, 20.76], [-2.1, 11.84, 21.23], [-5.64, 13.72, 21.63], [-7.54, 9.77, 21.66], [-10.09, 11.11, 22.96], [-3.25, 12.79, 22.95], [-6.05, 9.04, 23.29], [-4.44, 12.07, 23.77], [-5.29, 13.21, 24.59], [-8.45, 11.18, 25.05], [-6.46, 9.39, 25.45], [-7.46, 10.47, 26.16], [-6.03, 13.7, 26.62], [-8.4, 9.55, 27.13], [-2.0, 11.69, 26.64], [-8.0, 11.61, 6.92], [-0.39, 2.73, 6.66], [1.14, 4.12, 7.27], [-7.33, 12.91, 7.6], [-8.47, 13.89, 8.33], [-6.38, 12.39, 8.86], [0.44, 4.53, 9.27], [-10.57, 11.32, 9.98], [1.89, 3.09, 10.47], [3.04, 5.03, 10.77], [-9.65, 12.23, 10.98], [-7.49, 13.57, 12.12], [0.75, 4.02, 12.15], [-8.21, 11.5, 12.55], [-6.57, 14.57, 13.02], [-7.49, 15.72, 13.73], [0.26, 2.48, 14.2], [-8.93, 11.67, 14.66], [0.98, 1.6, 15.37], [2.62, 4.67, 15.84], [-6.34, 12.15, 16.24], [-8.93, 13.81, 16.27], [-6.79, 15.14, 17.5], [1.45, 5.58, 17.53], [-7.51, 13.06, 17.93], [0.25, 4.93, 18.41], [0.02, 0.46, 19.11], [0.96, 4.04, 19.58], [-8.23, 13.23, 20.05], [1.68, 3.16, 20.76], [-6.82, 11.84, 21.23], [0.48, 2.51, 21.63], [2.6, 4.16, 21.66], [0.05, 5.45, 22.89], [-7.96, 12.75, 23.01], [-6.76, 14.62, 23.29], [-9.15, 12.09, 23.87], [0.76, 2.05, 24.56], [1.43, 5.56, 25.12], [-7.38, 15.0, 25.43], [2.41, 4.8, 26.19], [-0.08, 2.39, 26.57], [1.46, 3.88, 27.15], [-6.59, 11.57, 26.98], [2.14, 6.01, 6.92], [-1.09, 8.33, 6.66], [-3.58, 4.12, 7.27], [-1.22, 1.7, 7.6], [-2.35, 2.68, 8.33], [-0.27, 1.18, 8.86], [-4.28, 4.53, 9.27], [-0.44, 5.72, 9.98], [-2.83, 3.09, 10.47], [-1.68, 5.03, 10.77], [0.48, 6.63, 10.98], [-1.38, 2.36, 12.12], [0.05, 9.62, 12.15], [1.92, 5.89, 12.55], [-0.45, 3.36, 13.02], [-1.38, 4.51, 13.73], [-0.44, 8.09, 14.2], [1.2, 6.06, 14.66], [0.28, 7.2, 15.37], [-2.1, 4.67, 15.84], [-0.22, 0.94, 16.24], [1.2, 8.2, 16.27], [-0.68, 3.93, 17.5], [-3.27, 5.58, 17.53], [-1.4, 1.85, 17.93], [-4.47, 4.93, 18.41], [-0.68, 6.07, 19.11], [-3.76, 4.04, 19.58], [1.9, 7.62, 20.05], [-3.04, 3.16, 20.76], [3.32, 6.24, 21.23], [-0.22, 8.11, 21.63], [-2.12, 4.16, 21.66], [-4.71, 5.5, 22.74], [2.2, 7.07, 23.03], [-0.71, 3.4, 23.3], [0.93, 6.45, 23.81], [0.04, 7.65, 24.46], [-3.47, 5.18, 24.82], [-1.48, 3.68, 25.52], [-2.64, 4.68, 26.13], [-0.68, 7.71, 26.51], [-3.61, 3.95, 27.22], [3.27, 5.91, 27.01], [-2.99, 6.37, 39.42], [-1.85, 3.56, 39.41], [-0.85, 4.97, 36.92], [-3.99, 4.97, 36.96], [-2.99, 6.37, 34.41], [-1.85, 3.57, 34.41], [-0.73, 4.92, 31.9], [-3.84, 5.25, 31.75], [-2.33, 6.07, 29.08], [-1.53, 3.0, 29.52], [1.29, 3.56, 39.42], [-8.4, 11.97, 39.41], [-7.4, 13.38, 36.92], [0.29, 2.17, 36.96], [1.29, 3.57, 34.41], [-8.41, 11.98, 34.41], [-7.56, 13.46, 32.08], [0.13, 2.0, 31.79], [1.35, 3.51, 29.41], [-8.12, 12.08, 29.63], [-0.98, 9.17, 39.42], [0.16, 6.37, 39.41], [1.16, 7.78, 36.92], [-1.98, 7.78, 36.96], [-0.98, 9.18, 34.41], [0.16, 6.37, 34.41], [1.08, 7.88, 31.99], [-2.1, 7.64, 31.75], [-0.77, 9.27, 29.42], [0.55, 6.61, 29.48], [-0.72, 0.76, 39.42], [-6.39, 14.77, 39.41], [-9.41, 10.58, 36.92], [2.3, 4.97, 36.96], [-0.72, 0.77, 34.41], [-6.4, 14.78, 34.41], [-9.31, 10.46, 31.94], [2.39, 5.16, 31.84], [-0.25, 0.34, 29.25], [-6.38, 14.04, 29.61], [-7.27, 9.17, 39.42], [-6.13, 6.37, 39.41], [-5.13, 7.78, 36.92], [-4.25, 13.38, 36.96], [-7.27, 9.18, 34.41], [-6.13, 6.37, 34.41], [-5.29, 7.93, 31.92], [-4.55, 13.13, 31.64], [-7.69, 9.09, 29.23], [-5.79, 6.59, 29.45], [-5.26, 11.97, 39.42], [-4.12, 9.17, 39.41], [-3.12, 10.58, 36.92], [-6.26, 10.58, 36.96], [-5.26, 11.98, 34.41], [-4.13, 9.18, 34.41], [-3.01, 10.56, 31.83], [-6.2, 10.8, 31.63], [-4.91, 11.28, 28.86], [-3.79, 8.52, 29.52]], "relaxed_positions_A": [[-2.58, 6.01, 6.92], [-5.81, 8.33, 6.66], [-4.28, 9.73, 7.27], [-1.92, 7.31, 7.6], [-3.05, 8.29, 8.33], [-0.96, 6.79, 8.86], [-4.98, 10.13, 9.27], [-5.15, 5.72, 9.98], [-3.53, 8.7, 10.47], [-2.38, 10.64, 10.77], [-4.24, 6.63, 10.98], [-2.08, 7.97, 12.12], [-4.67, 9.62, 12.15], [-2.8, 5.89, 12.55], [-1.15, 8.97, 13.02], [-2.08, 10.11, 13.73], [-5.16, 8.09, 14.2], [-3.52, 6.06, 14.66], [-4.44, 7.2, 15.37], [-2.8, 10.28, 15.84], [-0.92, 6.55, 16.24], [-3.52, 8.2, 16.27], [-1.38, 9.53, 17.5], [-3.97, 11.19, 17.53], [-2.1, 7.45, 17.93], [-5.17, 10.53, 18.41], [-5.4, 6.07, 19.11], [-4.46, 9.65, 19.58], [-2.82, 7.62, 20.05], [-3.74, 8.77, 20.76], [-1.4, 6.24, 21.23], [-4.94, 8.11, 21.63], [-2.82, 9.77, 21.66], [-5.4, 11.16, 22.8], [-2.48, 7.03, 23.02], [-1.42, 9.06, 23.35], [-3.8, 6.39, 23.73], [-4.57, 7.61, 24.45], [-3.7, 10.95, 24.66], [-2.1, 9.17, 25.55], [-2.91, 10.53, 26.05], [-4.99, 8.01, 26.59], [-4.07, 10.09, 27.1], [-2.01, 5.95, 26.81], [-3.28, 11.61, 6.92], [-6.51, 13.94, 6.66], [-9.0, 9.73, 7.27], [-6.63, 7.31, 7.6], [-7.77, 8.29, 8.33], [-5.68, 6.79, 8.86], [-9.69, 10.13, 9.27], [-5.85, 11.32, 9.98], [-8.24, 8.7, 10.47], [-7.09, 10.64, 10.77], [-4.94, 12.23, 10.98], [-6.79, 7.97, 12.12], [-5.37, 15.23, 12.15], [-3.5, 11.5, 12.55], [-5.87, 8.97, 13.02], [-6.79, 10.11, 13.73], [-5.86, 13.69, 14.2], [-4.22, 11.67, 14.66], [-5.14, 12.81, 15.37], [-7.51, 10.28, 15.84], [-5.64, 6.55, 16.24], [-4.22, 13.81, 16.27], [-6.1, 9.53, 17.5], [-8.69, 11.19, 17.53], [-6.82, 7.45, 17.93], [-9.89, 10.53, 18.41], [-6.1, 11.67, 19.11], [-9.17, 9.65, 19.58], [-3.52, 13.23, 20.05], [-8.46, 8.77, 20.76], [-2.1, 11.84, 21.23], [-5.64, 13.72, 21.63], [-7.54, 9.77, 21.66], [-10.08, 11.11, 22.93], [-3.24, 12.8, 22.91], [-6.04, 9.04, 23.3], [-4.43, 12.08, 23.74], [-5.29, 13.22, 24.55], [-8.42, 11.16, 25.03], [-6.41, 9.4, 25.43], [-7.42, 10.47, 26.15], [-6.0, 13.71, 26.64], [-8.34, 9.53, 27.11], [-1.98, 11.72, 26.56], [-8.0, 11.61, 6.92], [-0.39, 2.73, 6.66], [1.14, 4.12, 7.27], [-7.33, 12.91, 7.6], [-8.47, 13.89, 8.33], [-6.38, 12.39, 8.86], [0.44, 4.53, 9.27], [-10.57, 11.32, 9.98], [1.89, 3.09, 10.47], [3.04, 5.03, 10.77], [-9.65, 12.23, 10.98], [-7.49, 13.57, 12.12], [0.75, 4.02, 12.15], [-8.21, 11.5, 12.55], [-6.57, 14.57, 13.02], [-7.49, 15.72, 13.73], [0.26, 2.48, 14.2], [-8.93, 11.67, 14.66], [0.98, 1.6, 15.37], [2.62, 4.67, 15.84], [-6.34, 12.15, 16.24], [-8.93, 13.81, 16.27], [-6.79, 15.14, 17.5], [1.45, 5.58, 17.53], [-7.51, 13.06, 17.93], [0.25, 4.93, 18.41], [0.02, 0.46, 19.11], [0.96, 4.04, 19.58], [-8.23, 13.23, 20.05], [1.68, 3.16, 20.76], [-6.82, 11.84, 21.23], [0.48, 2.51, 21.63], [2.6, 4.16, 21.66], [0.05, 5.45, 22.87], [-7.96, 12.75, 22.98], [-6.76, 14.62, 23.31], [-9.14, 12.08, 23.86], [0.76, 2.04, 24.55], [1.45, 5.53, 25.08], [-7.38, 15.0, 25.43], [2.4, 4.78, 26.19], [-0.07, 2.35, 26.6], [1.46, 3.87, 27.14], [-6.55, 11.57, 26.97], [2.14, 6.01, 6.92], [-1.09, 8.33, 6.66], [-3.58, 4.12, 7.27], [-1.22, 1.7, 7.6], [-2.35, 2.68, 8.33], [-0.27, 1.18, 8.86], [-4.28, 4.53, 9.27], [-0.44, 5.72, 9.98], [-2.83, 3.09, 10.47], [-1.68, 5.03, 10.77], [0.48, 6.63, 10.98], [-1.38, 2.36, 12.12], [0.05, 9.62, 12.15], [1.92, 5.89, 12.55], [-0.45, 3.36, 13.02], [-1.38, 4.51, 13.73], [-0.44, 8.09, 14.2], [1.2, 6.06, 14.66], [0.28, 7.2, 15.37], [-2.1, 4.67, 15.84], [-0.22, 0.94, 16.24], [1.2, 8.2, 16.27], [-0.68, 3.93, 17.5], [-3.27, 5.58, 17.53], [-1.4, 1.85, 17.93], [-4.47, 4.93, 18.41], [-0.68, 6.07, 19.11], [-3.76, 4.04, 19.58], [1.9, 7.62, 20.05], [-3.04, 3.16, 20.76], [3.32, 6.24, 21.23], [-0.22, 8.11, 21.63], [-2.12, 4.16, 21.66], [-4.7, 5.5, 22.71], [2.19, 7.07, 23.0], [-0.71, 3.4, 23.33], [0.93, 6.44, 23.8], [0.03, 7.63, 24.45], [-3.45, 5.16, 24.78], [-1.5, 3.63, 25.51], [-2.66, 4.64, 26.11], [-0.73, 7.69, 26.51], [-3.66, 3.94, 27.19], [3.25, 5.89, 27.02], [-3.0, 6.38, 39.49], [-1.86, 3.58, 39.48], [-0.86, 4.99, 36.99], [-4.01, 4.99, 37.03], [-3.0, 6.39, 34.48], [-1.87, 3.58, 34.48], [-0.75, 4.92, 31.98], [-3.84, 5.31, 31.77], [-2.26, 5.98, 29.08], [-1.52, 2.98, 29.57], [1.28, 3.58, 39.49], [-8.42, 11.99, 39.48], [-7.41, 13.4, 36.99], [0.28, 2.18, 37.03], [1.28, 3.58, 34.48], [-8.42, 11.99, 34.48], [-7.62, 13.48, 32.12], [0.07, 1.98, 31.79], [1.35, 3.54, 29.42], [-8.2, 12.08, 29.67], [-0.99, 9.18, 39.49], [0.15, 6.38, 39.48], [1.15, 7.79, 36.99], [-2.0, 7.79, 37.03], [-1.0, 9.19, 34.48], [0.14, 6.39, 34.48], [1.03, 7.9, 32.04], [-2.15, 7.61, 31.77], [-0.72, 9.26, 29.4], [0.58, 6.59, 29.48], [-0.73, 0.77, 39.49], [-6.41, 14.79, 39.48], [-9.42, 10.59, 36.99], [2.28, 4.99, 37.03], [-0.73, 0.78, 34.48], [-6.41, 14.79, 34.48], [-9.35, 10.47, 32.01], [2.35, 5.2, 31.91], [-0.31, 0.31, 29.29], [-6.4, 14.0, 29.61], [-7.28, 9.18, 39.49], [-6.14, 6.38, 39.48], [-5.14, 7.79, 36.99], [-4.27, 13.39, 37.03], [-7.29, 9.19, 34.48], [-6.15, 6.39, 34.48], [-5.3, 7.97, 31.92], [-4.62, 13.13, 31.66], [-7.74, 9.1, 29.23], [-5.82, 6.55, 29.44], [-5.27, 11.99, 39.49], [-4.14, 9.18, 39.48], [-3.13, 10.59, 36.99], [-6.28, 10.59, 37.03], [-5.28, 11.99, 34.48], [-4.14, 9.19, 34.48], [-3.03, 10.57, 31.85], [-6.21, 10.85, 31.63], [-4.92, 11.25, 28.85], [-3.7, 8.45, 29.49]], "largest_force_eV_per_A": 0.056}, "run_times": ["structure search with the learned potential PET-MAD and D3 (236 atoms): 716 s on 16 vCPUs (AMD EPYC).", "r²SCAN+rVV10 potentials and edges of a bulk crystal in our DFT code (11 atoms): 6 s on 16 vCPUs (AMD EPYC).", "HSE06 band edges of a bulk crystal in our DFT code (11 atoms): 8 s on 16 vCPUs (AMD EPYC).", "r²SCAN+rVV10 relaxation of a slab in our DFT code, 3 runs (60 to 236 atoms): 66 to 1,046 s each on 16 vCPUs (AMD EPYC).", "r²SCAN+rVV10 single point of a slab in our DFT code (236 atoms): 422 s on 60 vCPUs (Intel Xeon).", "r²SCAN+rVV10 single point of a slab in our DFT code, 2 runs (60 to 176 atoms): 157 to 160 s each on 16 vCPUs (AMD EPYC, Intel Xeon)."]}